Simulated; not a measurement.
{"formula": "NaBeF3", "space_group": "C2/c", "property": "orbital make-up of the electronic states", "method": {"name": "r²SCAN, with Löwdin's projections of the states", "program": "our DFT code", "known_error": "In our tests on 61 crystals, our DFT code and VASP agreed within 0.05 eV on a centre and 1 point on a share nine times in ten, but another choice of orbitals often changes a share by 10 to 60% of itself, and typically moves a centre by 0.1 eV, or by 0.3 for an early metal's d and 0.7 for a metal's p."}, "notes": ["Our DFT code projects the states on free atoms' orbitals, made orthogonal by Löwdin's method, and our own script averages over energy, so counts and shares are approximate.", "A shell's centre is the mean energy of the middle 80% of its filled states, over all its element's atoms, and its marks are the means around their 10% and 90% points. Its count includes its share of the bonds, so a formally empty shell has one too.", "What a shell has below the lowest energy that is counted, as in the 2s bands of N, O and F, is left out, so its count can be short.", "Energies are from the valence-band top, and states are counted down to −12 eV. A shell may have gaps between its marks, so its centre is a mean and needn't be a level. Weight in a distant band can pull a mark far out, and the centre too.", "The shares of the highest filled and the lowest empty state are means over any states that are degenerate with them. Those within 0.3 eV can differ, since a flatter band nearby can outweigh that state.", "The remaining notes are on the crystal's structure and ground state.", "The gap of a halide in r²SCAN is typically 25 to 35% too narrow, by our tests."], "caution": "Some of these results are doubtful; see the notes after them.", "values": {"filled_shells": {"F 2p": {"electrons_per_atom": 5.7, "centre_eV": -1.66, "lower_mark_eV": -3.7, "upper_mark_eV": -0.4}}, "shares_within_0.3_eV_of_the_valence_band_top_percent": {"F 2p": 99, "the rest": 1}, "shares_within_0.3_eV_of_the_conduction_band_bottom_percent": {"F 2p": 1, "the rest": 99}, "shares_of_the_highest_filled_state_percent": {"F 2p": 99, "the rest": 1}, "shares_of_the_lowest_empty_state_percent": {"the rest": 100}}, "structure": {"cell": {"a": 9.666, "b": 9.353, "c": 4.978, "beta": 100.91}, "sites": [["Na", "4e", 0, 0.098, 0.25], ["Na", "4e", 0, 0.6984, 0.25], ["Be", "8f", 0.2095, 0.4128, 0.2731], ["F", "8f", 0.1309, 0.0948, 0.6706], ["F", "8f", 0.1344, 0.2781, 0.1672], ["F", "8f", 0.1572, 0.4644, 0.5466]], "relaxed_in": "r²SCAN", "starting_structure": "a guess, made by putting other elements into another crystal's structure, and relaxing or resizing it with learned potentials"}, "ground_state": {"method": "r²SCAN", "program": "our DFT code", "energy_above_hull_meV_per_atom": 0, "magnetic_order": "none"}, "notes_on_the_results": {"notes": ["The rest of the states lies in shells that aren't named, such as most elements' outer s, or in no orbital, as between the atoms. At the conduction-band bottom it is so large that the named shells are a poor description. Most metals' empty p shells aren't projected on, so their neighbours' counts and shares take in part of that weight."]}, "run_times": {"this_property": ["Our DFT code, r²SCAN single point with density of states (20 atoms, 80 k-points, 972-point k-mesh for the density of states): 42 s on 16 vCPUs (Intel Xeon)."]}}